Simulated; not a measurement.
{"reaction": "HfF4 + SiH(CH3)3 → HfHF3 + SiF(CH3)3", "what": "Exchange of ligands in the gas: F on Hf changes places with H on the Si of SiH(CH3)3.", "about": "One reaction of two uncharged molecules in the gas. The first is a precursor for atomic layer or chemical vapour deposition, a fragment of one or the product of its earlier exchanges, and the other a co-reactant, etchant, by-product or radical that it may meet. Such reactions run where doses overlap, and are only analogues of those on a surface. The reaction was listed by rule, so the same pair may react faster in another way, and its molecules may never have been made. Each is taken as a monomer, though some, such as BH3 and many of Al's, dimerise. Formulas show which atoms are joined, and no multiple bonds.", "method": {"program": "PySCF 2.15.1, in Gaussian basis sets with density fitting. Elements beyond Kr have scalar-relativistic core potentials, and lighter ones no relativity.", "search": "The learned potential OrbMol-v2 searched each molecule's shapes, conformers and spins. It sought the path from random guesses with the bonds half made, and by drawing the free molecules together, and followed each saddle down on both sides. Isomers of one complex are taken to interconvert freely.", "structures": "The lowest few forms of each molecule and the lowest path's saddles were relaxed in ωB97X-D3(BJ), in def2-TZVP with def2-SVP on C and H. So were that path's intermediates, and the reactants' complex and the deepest one where the potential binds them by over 34 kJ/mol, in one whole spin. That functional also gave the harmonic vibrations (by finite differences), the dipoles, the Mayer bond orders and the Hirshfeld charges, whose free atoms are spherical, spin-restricted Hartree–Fock ones.", "energies": "Single points on those structures in def2-TZVPD, with no counterpoise correction. ωB97M-V is the main method, and each molecule has the spin that is lowest in it. Open shells are unrestricted, and so is a singlet saddle, pair's complex or molecule with a partly filled d shell, where ωB97X-D3(BJ) finds that lower. Those states were tested for stability only in that functional, from which the others start. The d⁰ molecules of Cr, Ru and Os were tested too, unless a doubt says otherwise, but are taken as open shells only where all four functionals prefer that by 8 kJ/mol or more, since exact exchange favours it. Other singlet molecules are restricted and untested. r²SCAN has no exact exchange, and usually puts barriers too low. Spin–orbit coupling is left out, but for the levels of free O, OH and halogen atoms, which are from separate first-order PBE0 runs in our DFT code.", "CCSD(T)": "On restricted Hartree–Fock orbitals with a frozen core, in def2-TZVPP, plus MP2's change on going to def2-QZVPP. It isn't extrapolated to a complete basis. Transition metals' outer s and p shells, and the d shells of Ga to Br and In to I, are correlated in these valence bases with no counterpoise correction, which overbinds their saddles and complexes (by up to 26 kJ/mol, or 39%, in a few tests in MP2).", "thermal_terms": "Ideal gases at 1 bar, of rigid rotors with unscaled harmonic vibrations, each in one conformer. The entropy of modes under about 100 cm⁻¹ is damped by Grimme's formula. All the methods share these terms.", "rates": "Transition-state theory from the free reactants over each saddle, with Eckart's tunnelling. That is in series with their meeting, as hard spheres 5 Å across, and with the products' parting, by detailed balance with such a meeting (or for a single product, with its falling apart at kT/h). They're forward rates, in the limit of high pressure, with any complex in a steady state. An error of 10 kJ/mol changes one eightfold at 300 °C. The shared entropies' error can be tenfold too, and isn't in the spread."}, "known_errors": ["Against measurements on small molecules, ωB97M-V missed three of our five marks. Its reaction enthalpies are off by 7 kJ/mol on average (8%) in 27 cases with no transition metal, which passed, and by 20 (24%) in 14 with one, which missed. Its 16 rates of abstraction are off threefold on average, which passed. Its 12 other rates are off twentyfold, and their changes between like cases by 106%, which missed. The worst are its only two of transition metals: Ti(NMe2)4 with NH3 is ten million times too slow, for no known reason, and Fe(CO)4 with H2, which changes spin, 20,000 times too fast. Its 20 activation energies are off by 7 kJ/mol (42%), which missed. In that order CCSD(T), which lacks that Ti case, is off by 6%, 16%, elevenfold, eightfold and 21%. Four more cases have no calculated rate. Nearly all the rates are of silanes and germanes, and none is of Mo, W, Ru, Rh or Ir, nor of an exchange between centres, a silylation, an addition to an oxo or a transfer of O.", "In 47 random cases with a rate, most of them small, a separate search from other random starts gave one over ten times higher in 1 (2%), by 300,000 times, and over ten times lower in 2.", "DFT refines only the potential's lowest saddle for a stage, unless that fails. "], "molecules": {"HfF4": {"spin": "singlet", "reacting_bonds": ["Hf–F 1.90 Å, order 0.98"], "charges_e": ["Hf +1.07"], "dipole_D": 0.01, "symmetry_number": 12}, "SiH(CH3)3": {"spin": "singlet", "reacting_bonds": ["Si–H 1.49 Å, order 0.94"], "charges_e": ["Si +0.36"], "dipole_D": 0.64, "symmetry_number": 3}, "HfHF3": {"spin": "singlet", "reacting_bonds": ["Hf–H 1.85 Å, order 0.97"], "charges_e": ["Hf +0.96"], "dipole_D": 0.04, "symmetry_number": 3}, "SiF(CH3)3": {"spin": "singlet", "reacting_bonds": ["Si–F 1.62 Å, order 1.07"], "charges_e": ["Si +0.45"], "dipole_D": 1.9, "symmetry_number": 3}}, "reaction_enthalpy_at_298_K_kJ_mol": {"ωB97M-V": 56.2, "PW6B95-D3(BJ)": 60.4, "PBE0-D3(BJ)": 62.8, "r²SCAN-D4": 64.5, "CCSD(T)": 61.4, "range": "8.3 kJ/mol, 14% of their mean size", "signs": "agree"}, "of_which_zero_point_kJ_mol": -3.6, "reaction_entropy_at_298_K_J_mol_K": 11.5, "ωB97M-V_reaction_free_energy_at_1_bar_kJ_mol": {"100 °C": 51.9, "200 °C": 50.7, "300 °C": 49.5, "400 °C": 48.2}, "paths": [{"whole_spin": "singlet", "tries": 128, "path": "The lowest found. A lower one may exist.", "stages": [{"saddle_between": "the reactants' complex and the products' complex, by descents on the potential, whose saddle is like this one", "imaginary_mode_cm-1": "140i", "enthalpy_over_the_free_reactants_at_298_K_kJ_mol": {"ωB97M-V": 72.2, "PW6B95-D3(BJ)": 69.2, "PBE0-D3(BJ)": 75.3, "r²SCAN-D4": 72.2, "CCSD(T)": 75.0, "range": "6.1 kJ/mol, 8% of their mean size", "signs": "agree"}, "of_which_zero_point_kJ_mol": 4.1, "entropy_at_298_K_J_mol_K": -160.2, "parting": ["Hf–F 2.12 Å, order 0.46", "Si–H 1.75 Å, order 0.41"], "forming": ["Hf–H 1.95 Å, order 0.51", "Si–F 1.88 Å, order 0.54"], "other_bonds_between_the_two": ["Hf–Si 2.94 Å, order 0.19"], "charge_on_the_first_reactants_atoms_e": -0.12, "structure_Å": "Hf 0.00 0.00 0.00; F -0.27 0.11 1.89; F 1.44 1.24 -0.25; F -1.60 0.68 -0.77; F 0.71 -1.15 -1.63; C 2.33 -1.77 0.68; H 3.19 -2.44 0.85; H 1.86 -1.60 1.67; H 2.75 -0.82 0.32; Si 1.21 -2.62 -0.57; H -0.22 -1.93 0.17; C 2.26 -3.19 -2.01; H 2.90 -2.38 -2.41; H 2.90 -4.02 -1.69; H 1.63 -3.55 -2.84; C 0.42 -4.21 0.04; H 1.13 -5.05 -0.02; H -0.45 -4.47 -0.59; H 0.05 -4.11 1.08"}], "lowest_complexes_found": [{"what": "the reactants' complex", "enthalpy_over_the_free_reactants_at_298_K_kJ_mol": {"ωB97M-V": -33.0, "PW6B95-D3(BJ)": -34.3, "PBE0-D3(BJ)": -31.8, "r²SCAN-D4": -33.5, "range": "2.5 kJ/mol, 8% of their mean size", "signs": "agree"}, "entropy_at_298_K_J_mol_K": -133.1, "parting": ["Hf–F 1.92 Å, order 0.92", "Si–H 1.52 Å, order 0.74"], "forming": ["Hf–H 2.20 Å, order 0.18", "Si–F 3.20 Å, order 0.00"], "charge_on_the_first_reactants_atoms_e": -0.17}]}], "rates": {"°C": [100, 200, 300, 400], "log10_rate_constant_cm3_per_molecule_and_s": {"ωB97M-V": [-25.0, -22.8, -21.3, -20.3], "PW6B95-D3(BJ)": [-24.6, -22.5, -21.0, -20.0], "PBE0-D3(BJ)": [-25.4, -23.1, -21.6, -20.5], "r²SCAN-D4": [-25.0, -22.8, -21.3, -20.3], "CCSD(T)": [-25.4, -23.1, -21.6, -20.5], "range": [0.8, 0.6, 0.6, 0.5]}, "ωB97M-V_log10_chance_per_collision": [-15.5, -13.3, -11.9, -10.9], "ωB97M-V_limited_at_300_°C_by": "a saddle", "ωB97M-V_tunnelling_factor_at_the_highest_saddle": [1.0, 1.0, 1.0, 1.0]}, "run_times": ["search over shapes, conformers and spins, with the learned potential OrbMol-v2, 4 runs (5 to 14 atoms): 16 to 20 s each on 4 vCPUs (AMD EPYC, Intel Xeon).", "ωB97X-D3(BJ) relaxations and vibrations, and single points in four functionals, in PySCF, 2 runs (5 to 14 atoms): 80 to 220 s each on 8 vCPUs (AMD EPYC, Intel Xeon).", "ωB97X-D3(BJ) relaxations and vibrations, and single points in four functionals, in PySCF, 2 runs (5 to 14 atoms): 70 to 213 s each on 4 vCPUs (AMD EPYC).", "search for a reaction's path, with the learned potential OrbMol-v2, 2 runs (19 atoms): 403 to 660 s each on 16 vCPUs (AMD EPYC, Intel Xeon).", "ωB97X-D3(BJ) saddle search and vibrations, and single points in four functionals, in PySCF (19 atoms): 1,366 s on 16 vCPUs (Intel Xeon).", "ωB97X-D3(BJ) relaxation of a complex, its vibrations, and single points in four functionals, in PySCF (19 atoms): 1,041 s on 16 vCPUs (AMD EPYC).", "CCSD(T) in a triple-zeta basis, and MP2 in that and a quadruple-zeta one, in PySCF (19 atoms): 7,669 s on 32 vCPUs (AMD EPYC).", "CCSD(T) in a triple-zeta basis, and MP2 in that and a quadruple-zeta one, in PySCF, 4 runs (5 to 14 atoms): 102 to 721 s each on 8 vCPUs (AMD EPYC, Intel Xeon)."]}